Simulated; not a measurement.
{"series": "Wet etching by H₃O⁺ (hydrolysis), with 3 further water molecules: M(OSiH₃)₂(OH)–OSiH₃", "what_changes": "the element M", "about": "These values are gathered from the members' own records, and the series may have further members that aren't given here. A pair of members is compared in the methods that have both. The methods disagree on it if two put it in opposite orders, each by more than any stated margin, and it's otherwise too close to tell if one is within that margin. Signs are counted likewise. A percentage is null where the mean size is within the margin. Agreement between methods doesn't show that they're right.", "quantities": [{"quantity": "the free-energy barrier at 25 °C, in kJ/mol, as the largest rise from the separate reactants, their complex or an intermediate", "methods_and_checks": ["Each cluster is a free molecule, whose name gives the bond that breaks after a dash, or as atoms 1 and 2 of its SMILES, and one step's rate isn't a film's etch rate. The functionals' values are def2-TZVPD single points by PySCF 2.15.1, in SMD water unless another continuum is named, on B3LYP-D4's structures, which a learned potential proposed, and with B3LYP-D4's vibrations. Any CCSD(T) is Psi4 1.11's DLPNO, with MP2's correction to the basis limit and ωB97M-V's solvation. The separate reactants are the cluster alone, and the etchant with its waters, each at 1 mol/L but for water, which is pure. Every method's barrier is along the path whose top is the lowest found by ωB97M-V, though it may start from a minimum beside that path, and every method's highest free energy is on that same path, which needn't be the lowest by the other methods. These calculations missed their check against measurements. ωB97M-V's barriers are 13 kJ/mol (17%) off on average for molecules in water, and order 49 of 53 clearly different pairs rightly, but its differences are about as far off as the measured ones are large. Against films' etch rates it's 27 kJ/mol (30%) off for Si, Ge and their compounds, and 44 (54%) too low for metals' oxides. It orders only 24 of 35 clear pairs of films rightly, and wrongly makes nitride faster than silica in dilute HF, and Ge slower than Si in H₂O₂.", {"for": ["Si(OSiH₃)₂(OH)–OSiH₃"], "about": "H₃O⁺ has to stay beside the bond, and one of its own few waters attacks, so its barrier is probably higher than in a bath. "}, "Water's own path also runs in such a bath, so a barrier above water's doesn't mean that this etchant slows the step.", {"for": ["Ti(OSiH₃)₂(OH)–OSiH₃", "Zr(OSiH₃)₂(OH)–OSiH₃", "Hf(OSiH₃)₂(OH)–OSiH₃"], "about": "A metal starts with at most four neighbours here, fewer than it has in many solids, and so may react far more easily than its film. Its levels include its uptake of water, which is taken to be fast, so they aren't like for like with a nonmetal's. It can take up only the case's own few waters, which it shares with any second metal, so it may still have too few."}], "members": [{"member": "Si(OSiH₃)₂(OH)–OSiH₃", "note": "Associative. Its record lists a doubt.", "PBE0-D3(BJ)": 90.5, "r²SCAN-D4": 85.0, "LC-ωPBE-D3(BJ)": 90.6, "CCSD(T)": 97.1, "ωB97M-V in C-PCM": 95.2}, {"member": "Ti(OSiH₃)₂(OH)–OSiH₃", "note": "Hydrolysis.", "ωB97M-V": 57.2, "PBE0-D3(BJ)": 58.1, "r²SCAN-D4": 54.9, "LC-ωPBE-D3(BJ)": 53.9, "ωB97M-V in C-PCM": 61.4}, {"member": "Zr(OSiH₃)₂(OH)–OSiH₃", "note": "Hydrolysis.", "ωB97M-V": 46.3, "PBE0-D3(BJ)": 53.7, "r²SCAN-D4": 50.0, "LC-ωPBE-D3(BJ)": 46.1, "ωB97M-V in C-PCM": 42.8}, {"member": "Hf(OSiH₃)₂(OH)–OSiH₃", "note": "Hydrolysis.", "ωB97M-V": 56.3, "PBE0-D3(BJ)": 64.6, "r²SCAN-D4": 59.9, "LC-ωPBE-D3(BJ)": 57.8, "ωB97M-V in C-PCM": 49.1}]}, {"quantity": "the path's highest free energy above the separate reactants at 25 °C, in kJ/mol", "methods_and_checks": ["Each cluster is a free molecule, whose name gives the bond that breaks after a dash, or as atoms 1 and 2 of its SMILES, and one step's rate isn't a film's etch rate. The functionals' values are def2-TZVPD single points by PySCF 2.15.1, in SMD water unless another continuum is named, on B3LYP-D4's structures, which a learned potential proposed, and with B3LYP-D4's vibrations. Any CCSD(T) is Psi4 1.11's DLPNO, with MP2's correction to the basis limit and ωB97M-V's solvation. The separate reactants are the cluster alone, and the etchant with its waters, each at 1 mol/L but for water, which is pure. Every method's barrier is along the path whose top is the lowest found by ωB97M-V, though it may start from a minimum beside that path, and every method's highest free energy is on that same path, which needn't be the lowest by the other methods. These calculations missed their check against measurements. ωB97M-V's barriers are 13 kJ/mol (17%) off on average for molecules in water, and order 49 of 53 clearly different pairs rightly, but its differences are about as far off as the measured ones are large. Against films' etch rates it's 27 kJ/mol (30%) off for Si, Ge and their compounds, and 44 (54%) too low for metals' oxides. It orders only 24 of 35 clear pairs of films rightly, and wrongly makes nitride faster than silica in dilute HF, and Ge slower than Si in H₂O₂.", {"for": ["Si(OSiH₃)₂(OH)–OSiH₃"], "about": "H₃O⁺ has to stay beside the bond, and one of its own few waters attacks, so its barrier is probably higher than in a bath. "}, "Water's own path also runs in such a bath, so a barrier above water's doesn't mean that this etchant slows the step.", {"for": ["Ti(OSiH₃)₂(OH)–OSiH₃", "Zr(OSiH₃)₂(OH)–OSiH₃", "Hf(OSiH₃)₂(OH)–OSiH₃"], "about": "A metal starts with at most four neighbours here, fewer than it has in many solids, and so may react far more easily than its film. Its levels include its uptake of water, which is taken to be fast, so they aren't like for like with a nonmetal's. It can take up only the case's own few waters, which it shares with any second metal, so it may still have too few."}], "members": [{"member": "Si(OSiH₃)₂(OH)–OSiH₃", "PBE0-D3(BJ)": 90.5, "r²SCAN-D4": 85.0, "LC-ωPBE-D3(BJ)": 90.6, "CCSD(T)": 97.1, "ωB97M-V in C-PCM": 95.2}, {"member": "Ti(OSiH₃)₂(OH)–OSiH₃", "ωB97M-V": 50.7, "PBE0-D3(BJ)": 58.1, "r²SCAN-D4": 53.1, "LC-ωPBE-D3(BJ)": 53.9, "ωB97M-V in C-PCM": 53.8}, {"member": "Zr(OSiH₃)₂(OH)–OSiH₃", "ωB97M-V": -5.4, "PBE0-D3(BJ)": 16.6, "r²SCAN-D4": 5.9, "LC-ωPBE-D3(BJ)": 1.4, "ωB97M-V in C-PCM": -18.2}, {"member": "Hf(OSiH₃)₂(OH)–OSiH₃", "ωB97M-V": -12.3, "PBE0-D3(BJ)": 11.3, "r²SCAN-D4": 0.0, "LC-ωPBE-D3(BJ)": -3.7, "ωB97M-V in C-PCM": -28.5}]}]}